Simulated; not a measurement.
{"formula": "LaAs3O9", "space_group": "C222_1", "property": "dielectric response", "method": {"name": "r²SCAN perturbation theory, at 0 K", "program": "dft", "known_error": "In our tests against measurements, in r²SCAN, electronic permittivities of main-group and closed-shell compounds were typically 4% too high (65 crystals)."}, "notes": ["The indices and the reflectance, at normal incidence, hold well below the gap and above the vibrations, and the polarisability is by Clausius and Mossotti's relation. A single permittivity is a mean over directions, and the single index and the reflectance follow from the mean electronic permittivity. The principal indices are listed lowest first, and the birefringence is their spread.", "Tensors have x along a and y in the plane of a and b, and a Born tensor is that of the atom at its site's listed position, with a row for each direction of the field. An element's sites are numbered in the structure's order.", "The listed frequencies are harmonic, at Γ and transverse, with each degenerate set given once. Stability away from Γ wasn't calculated.", "The remaining notes are on the crystal's structure and ground state.", "The gap in r²SCAN is typically 20 to 30% too narrow, by our tests."], "caution": "Some of these results are doubtful; see the notes after them.", "values": {"static_permittivity": null, "electronic_permittivity": 3.0, "ionic_permittivity": null, "refractive_index": 1.73, "principal_refractive_indices": [1.685, 1.749, 1.764], "birefringence": 0.08, "reflectance_below_the_gap": 0.072, "electronic_polarisability_Å3_per_formula_unit": 19.3, "static_permittivity_tensor": null, "electronic_permittivity_tensor": [[3.11, 0, 0], [0, 3.06, 0], [0, 0, 2.84]], "born_charges_e": [{"site": "La", "mean": 4.65, "tensor": [[5.02, 0, 0], [0, 4.91, 0.57], [0, -0.09, 4.03]]}, {"site": "As1", "mean": 3.68, "tensor": [[4.23, 0, 0], [0, 3.64, 0.52], [0, -0.63, 3.16]]}, {"site": "As2", "mean": 3.62, "tensor": [[3.54, -0.01, -0.09], [-0.32, 3.77, 0.61], [0.13, -0.43, 3.54]]}, {"site": "O1", "mean": -1.74, "tensor": [[-0.89, 0, 0.03], [0, -1.16, 0], [-0.2, 0, -3.16]]}, {"site": "O2", "mean": -1.72, "tensor": [[-1.27, 0.45, 0.03], [0.53, -2.93, -0.13], [0.07, -0.31, -0.97]]}, {"site": "O3", "mean": -1.73, "tensor": [[-2.25, -1.05, 0.17], [-1.13, -1.93, 0.11], [0.32, 0.26, -1.02]]}, {"site": "O4", "mean": -1.82, "tensor": [[-1.89, 0.03, 0.37], [0.04, -1.06, 0.02], [0.38, -0.1, -2.5]]}, {"site": "O5", "mean": -1.65, "tensor": [[-2.32, -0.81, -0.19], [-0.64, -1.54, -0.12], [-0.38, -0.18, -1.08]]}], "infrared_active_frequencies_cm-1": [12, 27, 41, 50, 73, 82, 86, 104, 105, 109, 134, 144, 155, 165, 166, 171, 179, 191, 192, 202, 212, 234, 235, 236, 262, 270, 274, 289, 295, 295, 298, 315, 321, 339, 342, 352, 384, 395, 402, 498, 520, 546, 579, 766, 795, 797, 830, 866, 868, 885, 894, 933, 946, 946, 949, 953, 959], "permittivity_that_each_adds": null, "other_optical_frequencies_cm-1": [66, 113, 140, 179, 183, 219, 253, 261, 311, 328, 372, 386, 499, 552, 825, 897, 944, 974], "highest_polar_longitudinal_frequency_cm-1": 1027}, "structure": {"cell": {"a": 9.034, "b": 11.713, "c": 7.653}, "sites": [["La", "4a", 0.1201, 0, 0], ["As", "4a", 0.7478, 0, 0], ["As", "8c", 0.0188, 0.3241, 0.4561], ["O", "4b", 0, 0.3879, 0.25], ["O", "8c", 0.0097, 0.1868, 0.0471], ["O", "8c", 0.1339, 0.3874, 0.9391], ["O", "8c", 0.1485, 0.025, 0.6742], ["O", "8c", 0.1716, 0.3733, 0.5411]], "relaxed_in": "r²SCAN", "starting_structure": "a guess, made by putting other elements into another crystal's structure, and relaxing or resizing it with learned potentials"}, "ground_state": {"method": "r²SCAN", "program": "dft", "energy_above_hull_meV_per_atom": 31, "magnetic_order": "none"}, "notes_on_the_results": {"notes": ["The static permittivity is too unsure to count as a result. A polar vibration, at 12 cm⁻¹, is too near zero to tell whether the crystal would distort, since for such a vibration a real frequency under 31 cm⁻¹ can't be told from an imaginary one. As calculated, the static permittivity would be 9.52 along a, 9.58 along b and 9.33 along c, with a mean of 9.48. The polar vibrations' mean frequency, weighted by what each adds and taken over inverse squares, is only roughly 38 cm⁻¹.", "The lowest optical vibration's kinetic energy is 91% O, and the highest one's 89% O and 11% As.", "The stiffness against its softest strain is too small, or too uncertain, to tell whether the structure is mechanically stable.", "The remaining notes are on the crystal's structure and ground state.", "Learned potentials relaxed some other structures of this formula and put them higher, and DFT didn't calculate them, so one may still be lower."]}, "run_times": {"this_property": ["r²SCAN DFPT Γ-point phonons, permittivity and Born charges with their ground state (26 atoms, 3×3×3 k-mesh, further k-points of its own for the field's response): 60 s on 16 vCPUs (AMD EPYC)."]}}